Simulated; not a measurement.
{"formula": "La2Ir9Al16", "space_group": "Immm", "property": "orbital make-up of the electronic states", "method": {"name": "r²SCAN, with Löwdin's projections of the states", "program": "our DFT code", "known_error": "In our tests on 61 crystals, our DFT code and VASP agreed within 0.05 eV on a centre and 1 point on a share nine times in ten, but another choice of orbitals often changes a share by 10 to 60% of itself, and typically moves a centre by 0.1 eV, or by 0.3 for an early metal's d and 0.7 for a metal's p."}, "notes": ["Our DFT code projects the states on free atoms' orbitals, made orthogonal by Löwdin's method, and our own script averages over energy, so counts and shares are approximate.", "A shell's centre is the mean energy of the middle 80% of its filled states, over all its element's atoms, and its marks are the means around their 10% and 90% points. Its count includes its share of the bonds, so a formally empty shell has one too.", "Energies are from the Fermi level, and states are counted down to −12 eV, or −17 for La 5d and Al 3p. A shell may have gaps between its marks, so its centre is a mean and needn't be a level. Weight in a distant band can pull a mark far out, and the centre too.", "Densities of states are of both spins, and are converged to about 5%, except beside narrow peaks and in dips. Those at the Fermi level are averaged over about 0.1 eV, so beside a steep edge they take in its tail.", "The rest of the states lies in shells that aren't named, such as most elements' outer s, or in no orbital, as between the atoms. Most metals' empty p shells aren't projected on, so their neighbours' counts and shares take in part of that weight.", "The d shell of La is wide enough to take in part of the neighbours' states, so its weight in the filled states and at the Fermi level can be too high.", "The f shell of La is empty in the free atom, so its count is mixed in from other states, and its weight in the filled states and at the Fermi level depends much on the projection.", "These states are calculated without spin–orbit coupling, which would split Ir 5d."], "structure": {"cell": {"a": 4.127, "b": 11.29, "c": 18.817}, "sites": [["La", "4i", 0, 0, 0.2341], ["Ir", "2a", 0, 0, 0], ["Ir", "4h", 0, 0.2899, 0.5], ["Ir", "4j", 0.5, 0, 0.3827], ["Ir", "8l", 0, 0.3166, 0.339], ["Al", "4g", 0, 0.3802, 0], ["Al", "4j", 0.5, 0, 0.0823], ["Al", "8l", 0, 0.1248, 0.4003], ["Al", "8l", 0, 0.1734, 0.0836], ["Al", "8l", 0, 0.3053, 0.2044]], "relaxed_in": "r²SCAN", "starting_structure": "a guess, made by putting other elements into another crystal's structure, and relaxing or resizing it with learned potentials"}, "values": {"filled_shells": {"La 5d": {"electrons_per_atom": 2.2, "centre_eV": -2.69, "lower_mark_eV": -6.3, "upper_mark_eV": -0.4}, "La 4f": {"electrons_per_atom": 0.2, "centre_eV": -1.92, "lower_mark_eV": -4.6, "upper_mark_eV": -0.3}, "Ir 5d": {"electrons_per_atom": 8.2, "centre_eV": -3.29, "lower_mark_eV": -5.5, "upper_mark_eV": -1.6}, "Al 3p": {"electrons_per_atom": 2.1, "centre_eV": -4.25, "lower_mark_eV": -8.4, "upper_mark_eV": -0.8}}, "states_at_the_fermi_level_per_eV_per_atom": 0.3, "mean_states_per_eV_per_atom_in_ranges_from_the_fermi_level": {"−1.5 to 0 eV": 0.4, "−0.3 to 0 eV": 0.32, "0 to 0.3 eV": 0.37, "0 to 1.5 eV": 0.32}, "shares_at_the_fermi_level_percent": {"Al 3p": 42, "Ir 5d": 29, "La 5d": 14, "La 4f": 2, "the rest": 13}, "states_at_the_fermi_level_per_eV_per_atom_of_its_element": {"La 5d": 0.56, "La 4f": 0.066, "Ir 5d": 0.26, "Al 3p": 0.21}}, "ground_state": {"method": "r²SCAN", "program": "our DFT code", "energy_above_hull_meV_per_atom": 2, "magnetic_order": "none"}, "notes_on_the_results": {"notes": ["Within 1.5 eV of the Fermi level the density of states, per eV and atom and averaged over about 0.1 eV, is highest (0.51) at −0.85 eV. Within 1.5 eV of the Fermi level it is lowest (0.22) at the upper end of that range."]}, "run_times": {"this_property": ["Our DFT code, r²SCAN single point with density of states (27 atoms, 9×9×9 k-mesh, 17×17×17 k-mesh for the density of states): 9.0 min on 16 vCPUs (Intel Xeon)."]}}